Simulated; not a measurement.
{"formula": "Sc2AsO2", "space_group": "I4/mmm", "property": "plasma frequency and Fermi velocity", "method": {"name": "r²SCAN", "program": "The DFT code and BoltzTraP2 26.3.1", "known_error": "In our tests on 28 metals, its plasma frequencies missed the measured ones by 13% in the median and were mostly too high, most of all in the magnets Fe and FeSn, at 1.7 and 2.6 times the measured."}, "notes": ["BoltzTraP2 interpolated the bands from 625 irreducible k-points. The sums over the Fermi surface are at 300 K, without spin–orbit coupling. The plasma frequency is Drude's, unscreened. All electrons are taken to have one mean free path λ, which isn't calculated. Correlations that make electrons heavier are left out."], "values": {"plasma_frequency_eV": 4.98, "rms_fermi_velocity_1e5_m_per_s": 10.7, "resistivity_times_mean_free_path_1e-16_ohm_m2": 21.2, "lowest_plasma_frequency_eV": 0.44, "highest_plasma_frequency_eV": 6.09, "resistivity_times_mean_free_path_along_best_axis_1e-16_ohm_m2": 14.2, "resistivity_times_mean_free_path_along_worst_axis_1e-16_ohm_m2": null}, "structure": {"cell": {"a": 3.551, "c": 12.034}, "sites": [["As", "2a", 0, 0, 0], ["Sc", "4e", 0, 0, 0.3358], ["O", "4d", 0, 0.5, 0.25]], "relaxed_in": "r²SCAN", "starting_structure": "a guess, made by putting other elements into a structure that a learned potential had relaxed, and scaling its cell"}, "ground_state": {"method": "r²SCAN", "program": "dft", "energy_above_hull_meV_per_atom": 193, "magnetic_order": "none"}, "notes_on_the_results": {"notes": ["The plasma frequency is 6.09 eV in the ab plane and 0.44 along c, with a root mean square of 4.98. On their own k-mesh, these sums have 0.13 states per eV and atom at the Fermi level.", "The resistivity times λ is 14.2 × 10⁻¹⁶ Ω m² in the ab plane and 2500 along c, with a harmonic mean of 21.2. A product of over 999 isn't given as a value, since it is only rough, and the k-mesh's noise can make it far too low."]}, "run_times": {"this_property": ["r²SCAN single point with band energies, 4 runs (5 atoms, 576 k-points): from 8 s to 10 s (both of those: bands at 320 k-points) on 4 vCPUs (AMD EPYC), summing to 36 s.", "r²SCAN single point with band energies (5 atoms, 576 k-points, bands at 625 k-points): 7 s on 16 vCPUs (AMD EPYC).", "BoltzTraP2, band interpolation and Boltzmann transport, 3 runs (5 atoms, 2 bands): from 5 s (100 irreducible k-points) to 6 s (625 irreducible k-points) on 4 vCPUs (AMD EPYC), summing to 16 s.", "Together these used 5.3 vCPU-minutes."]}}